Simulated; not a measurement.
{"property": "segregation of a dopant, solute or vacancy to a planar fault", "host": "AlN", "host_structure": "wurtzite", "fault": "inversion domain boundary of the type IDB* on (1 0 -1 0)", "guest": "Fe on a site of Al, neutral", "series": ["Guests on sites of Al at the inversion domain boundary of the type IDB* on (1 0 -1 0) in wurtzite AlN"], "definition": "A segregation energy is that of the cell with the guest at a site, less that with it at the reference, 9.0 Å from the fault's middle. A negative one means that the fault binds the guest. The two elements change places across the boundary, and one side is shifted by c/2, so that as built no like atoms bond. The record is for this charge alone, which needn't be the stable one.", "method": "r²SCAN, with plane waves and PAW, in a fixed periodic cell of 336 sites, in which the faults lie 19 Å apart and the guest 9.3 Å from its images. The learned potential PET-MAD, which knows no charge, relaxed 24 starts, with the guest or its neighbours pushed off each site. r²SCAN relaxed every atom, from each ideal site, shaken and without symmetry. The plane waves faded out smoothly about a cutoff of 510 eV, with Gaussian smearing of 0.01 eV, and energies are taken to zero width. The k-mesh was 2×2×1, shifted off Γ. The DFT code's search for lower electronic states ran on each final structure, and included magnetic ones. HSE06 and PBEsol repeated the main sites as single points on r²SCAN's structures, at 480 and 480 eV. The structures were scaled by 1.002 for PBEsol, which brings the pure host to that functional's own volume. There is no spin–orbit coupling, and no vibration or temperature. Neighbours are listed out to 2.30 Å, or to 1.22 times the nearest one's distance if that is more.", "known_errors": "No segregation energy has been checked against a measurement. Wider or longer cells moved ten guests' energies by 0.003 eV (3%) on average, and at most by 0.019. A search with about three times the starts, and harder shakes, changed one of 32 cases drawn at random by over 0.01 eV: an interstitial H, by 0.08. None of those guests had a lone pair.", "segregation_energy_on_the_site_nearest_the_fault's_middle_eV": {"r2SCAN": -0.021, "HSE06": -0.019, "PBEsol": -0.03}, "agreement": "The methods agree on the sign. They span 0.011, or 47% of their mean size.", "sites": [{"height_ang": -0.94, "segregation_energy_eV": {"r2SCAN": -0.021, "HSE06": -0.019, "PBEsol": -0.03}, "r2SCAN": {"without_the_guest": {"neighbours_ang": "2 N at 1.874, 1 N at 1.883, 1 N at 1.921", "bader_charge_e": 2.5}, "neighbours_ang": "2 N at 1.940, 1 N at 1.950, 1 N at 2.009", "move_off_the_site_ang": 0.03, "bader_charge_e": 1.52, "moment_muB": 3.88, "gap_on_a_mesh_that_misses_the_band_edges_eV": 2.1}}, {"height_ang": -1.8, "segregation_energy_eV": {"r2SCAN": 0.061, "HSE06": 0.05, "PBEsol": 0.053}, "r2SCAN": {"without_the_guest": {"neighbours_ang": "2 N at 1.871, 1 N at 1.890, 1 N at 1.896", "bader_charge_e": 2.51}, "neighbours_ang": "2 N at 1.934, 2 N at 1.965", "move_off_the_site_ang": 0.01, "bader_charge_e": 1.54, "moment_muB": 3.89, "gap_on_a_mesh_that_misses_the_band_edges_eV": 2.3}}, {"height_ang": -3.61, "segregation_energy_eV": {"r2SCAN": -0.005}, "r2SCAN": {"without_the_guest": {"neighbours_ang": "2 N at 1.887, 2 N at 1.895", "bader_charge_e": 2.5}, "neighbours_ang": "2 N at 1.953, 2 N at 1.965", "move_off_the_site_ang": 0.01, "bader_charge_e": 1.53, "moment_muB": 3.89, "gap_on_a_mesh_that_misses_the_band_edges_eV": 2.29}}, {"height_ang": -4.5, "segregation_energy_eV": {"r2SCAN": 0.001}, "r2SCAN": {"without_the_guest": {"neighbours_ang": "3 N at 1.888, 1 N at 1.901", "bader_charge_e": 2.5}, "neighbours_ang": "2 N at 1.953, 1 N at 1.958, 1 N at 1.970", "move_off_the_site_ang": 0.0, "bader_charge_e": 1.53, "moment_muB": 3.89, "gap_on_a_mesh_that_misses_the_band_edges_eV": 2.32}}, {"height_ang": -7.19, "segregation_energy_eV": {"r2SCAN": 0.0}, "r2SCAN": {"without_the_guest": {"neighbours_ang": "3 N at 1.888, 1 N at 1.900", "bader_charge_e": 2.5}, "neighbours_ang": "3 N at 1.955, 1 N at 1.968", "move_off_the_site_ang": 0.01, "bader_charge_e": 1.53, "moment_muB": 3.89, "gap_on_a_mesh_that_misses_the_band_edges_eV": 2.32}}, {"height_ang": 8.98, "role": "the reference", "stands_at_eV": 0.0, "r2SCAN": {"without_the_guest": {"neighbours_ang": "3 N at 1.888, 1 N at 1.900", "bader_charge_e": 2.5}, "neighbours_ang": "3 N at 1.956, 1 N at 1.968", "move_off_the_site_ang": 0.01, "bader_charge_e": 1.53, "moment_muB": 3.89, "gap_on_a_mesh_that_misses_the_band_edges_eV": 2.31}}], "relaxation_volume_at_the_reference_from_the_cell's_pressure_r2SCAN_ang3": 2.6, "clean_fault_r2SCAN": {"energy_mJ_per_m2": 245, "expansion_along_the_normal_ang": 0.029, "volume_for_each_site_ang3": 10.42}, "perfect_crystal_r2SCAN": {"space_group": "P6_3mc (186)", "unstrained_cell_to_which_the_indices_refer": {"a_ang": 3.107, "b_ang": 3.107, "c_ang": 4.979, "alpha": 90.0, "beta": 90.0, "gamma": 120.0}, "bulk_modulus_at_fixed_shape_and_sites_GPa": 211, "unstrained_gap_eV": 4.91}, "structures_r2SCAN": {"about": "The atoms are those nearest the guest, in Å from it, with z along the fault's normal.", "cell_ang": [[9.321, 0.0, 0.0], [0.0, 9.958, 0.0], [0.0, 0.0, 37.73]], "at_a_height_of_-0.94_ang": ["Fe 0.000 0.000 0.000", "N -1.613 0.575 -0.910", "N 1.613 0.575 -0.910", "N 0.000 0.049 1.949", "N 0.000 -2.009 0.021", "Al 0.000 -1.863 1.896", "N 0.000 3.028 -0.003", "Al -1.560 2.458 -0.870", "Al 1.560 2.458 -0.870", "Al -1.561 -2.538 -0.866", "Al 1.561 -2.537 -0.866", "Al -1.559 -0.045 -2.685", "Al 1.559 -0.045 -2.685", "Al 3.118 -0.033 -0.001", "Al -3.118 -0.033 -0.001", "Al -1.566 0.650 2.762", "Al 1.566 0.650 2.762"], "at_the_reference": ["Fe 0.000 0.000 0.000", "N 1.607 -0.607 0.932", "N -1.607 -0.607 0.932", "N 0.000 -0.608 -1.860", "N 0.000 1.968 0.000", "N 0.000 -3.076 0.000", "Al 1.558 -2.499 0.902", "Al -1.558 -2.499 0.902", "Al 0.000 -2.499 -1.801", "Al 0.000 2.503 -1.806", "Al 1.563 2.503 0.905", "Al -1.563 2.503 0.905", "Al 3.115 0.006 -0.002", "Al -3.115 0.006 -0.002", "Al 1.562 0.006 -2.703", "Al -1.562 0.006 -2.703", "Al 1.559 0.006 2.708", "Al -1.558 0.006 2.708"]}, "run_times": ["r²SCAN relaxation of the perfect crystal, in the DFT code (4 atoms): 10 s on 8 vCPUs (AMD EPYC).", "a search of a boundary's structures on the learned potential PET-MAD (56 atoms): 50 s on 16 vCPUs (AMD EPYC).", "r²SCAN relaxation of a fault, with single points of it and of the perfect crystal, in the DFT code (56 atoms): 285 s on 16 vCPUs (AMD EPYC).", "a search of a guest's sites and forms on the learned potential PET-MAD (336 atoms): 111 s on 16 vCPUs (Intel Xeon).", "r²SCAN runs of the wide cell without a guest, in the DFT code, 2 runs (336 atoms): 44 to 100 s each on 16 vCPUs (AMD EPYC, Intel Xeon).", "r²SCAN relaxation and single point of a guest at one site, in the DFT code, 6 runs (336 atoms): 640 to 2,922 s each on 16 vCPUs (AMD EPYC, Intel Xeon).", "HSE06 single points on r²SCAN's structures, in the DFT code (336 atoms): 114 s on one H100.", "PBEsol search for the perfect crystal's volume, in the DFT code (4 atoms): 4 s on 8 vCPUs (AMD EPYC).", "PBEsol single points on r²SCAN's structures, in the DFT code, 3 runs (336 atoms): 488 to 829 s each on 16 vCPUs (AMD EPYC, Intel Xeon 6975P-C)."]}